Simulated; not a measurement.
{"material": "F-43m AlSb(110) on P-43n Ag₃PO₄(110)", "family": "junctions of semiconductors and insulators", "design": {"substrate": "Ag3PO4", "film": "AlSb", "fit": 1}, "method": "One abrupt interface between two stoichiometric slabs in vacuum, at 0 K, with the film strained to the substrate. Indices are on the axes of each space group's standard setting. Each crystal was relaxed beforehand in r²SCAN+rVV10 in VASP. The learned potential PET-MAD ranked its faces and endings, and with D3 chose the arrangement, and but for magnetic metals and some other magnets set the film's thinning and inner displacements and each slab's far face, which DFT holds as they are. r²SCAN+rVV10 in our DFT code (PAW, 480 eV, dipole correction) relaxed up to 6 Å on each side of the interface, and the same atoms of each slab alone, for up to three pairs of endings. The values are those of the pair with the highest work of separation less the cost of its two cuts, which is the potential's less what the bare slabs gain in DFT. Band edges are those of the unstrained bulk crystals in HSE06, plus any spin–orbit shift from r²SCAN in VASP, lined up by the atoms' potentials in each slab's middle, and followed to the interface along any field there.", "check_against_measurements": {"summary": "The valence offsets were compared with published measurements on 103 pairs, whatever face was measured, and the conduction offsets on 40, many of them derived from measured gaps. They were 0.91 and 0.93 eV off (root mean square). Half of the valence offsets were within 0.38 eV, but 19 missed by over 1 eV, and the worst by 3.9 eV. Sorted afterwards, those with a face that is said to be made neutral by a partly filled plane, or with a warning of a field, did no better than predicting no change, and those with a gap of over 6 eV were about 1.2 eV off. The work and the dipole are unchecked. About a fifth of the library was added after this comparison: most of its magnets, ordered alloys and semimetals, every crystal of over 24 atoms, and those with Pr, Nd or a noble gas.", "properties": {"valence offset": {"bar": "missed, with a mean error in a change of 0.92 eV, against a bar of 0.35 and 1.76 for predicting no change", "least_change_taken_as_resolved": "0.95 eV"}, "conduction offset": {"bar": "missed, with a mean error in a change of 0.70 eV, against a bar of 0.35 and 1.42 for predicting no change", "least_change_taken_as_resolved": "0.95 eV"}}}, "known_limit": "Our DFT code often warns that a k-mesh, which is shifted off Γ, lacks the crystal's symmetry. For 107 bulk crystals with that warning, the HSE06 gaps were within 0.1 eV of VASP's. Its effect on the slabs is untested.", "warnings": ["Nothing tests how far the two crystals would react in time, or whether this interface could be grown. Other faces, endings or oxygen contents can give very different values."], "caution": "Some of these results are doubtful; see the notes after them.", "substrate": {"formula": "Ag3PO4", "space_group": "P-43n", "lattice_lengths_A": [5.982, 5.982, 5.982], "face": "(110)", "cells_in_the_ending": 1, "outer_planes_before_relaxing": "Ag, Ag₂O₂ at 1.0 Å, P₂O₄ at 2.1 Å (the cut goes through a plane of Ag₂, and leaves it partly filled, with Ag)", "on_the_relaxed_bare_face": "each element's outermost atom lies at a depth of 0.0 Å for Ag, 0.2 Å for O and 1.3 Å for P", "hse06_gap_eV": 1.77, "r2scan_rvv10_gap_without_spin_orbit_coupling_eV": 0.56, "spin_orbit_coupling_included": true, "bare_ionisation_energy_eV": 6.37, "bare_electron_affinity_eV": 4.6}, "film": {"formula": "AlSb", "space_group": "F-43m", "lattice_lengths_A": [6.165, 6.165, 6.165], "face": "(110)", "cells_in_the_ending": 1, "outer_planes_before_relaxing": "AlSb, AlSb at 2.2 Å", "on_the_relaxed_bare_face": "each element's outermost atom lies at a depth of 0.0 Å for Sb and 0.8 Å for Al", "note": "The lattice lengths are the unstrained crystal's, and the bare levels the strained film's.", "hse06_gap_eV": 1.55, "r2scan_rvv10_gap_without_spin_orbit_coupling_eV": 1.45, "spin_orbit_coupling_included": true, "bare_ionisation_energy_eV": 4.94, "bare_electron_affinity_eV": 3.38}, "fit": "2 cells of AlSb(110) on 1 of Ag₃PO₄(110), with [001] along [001], in 50.6 Å² and 140 atoms; the film is strained by −3.0% and −3.0% in the plane and +2.1% along its normal", "values": {"valence_offset_eV": 1.5, "conduction_offset_eV": 1.29, "work_of_separation_J_per_m2": 1.64, "shortest_distance_across_A": 1.77, "interface_dipole_eV": 0.07, "alignment": "staggered (type II), with the lower conduction edge in Ag₃PO₄ and the higher valence edge in AlSb"}, "standard_errors": {"valence_offset_eV": 0.2, "conduction_offset_eV": 0.2, "interface_dipole_eV": 0.2}, "definitions": {"valence_offset_eV": "The film's valence edge less the substrate's.", "conduction_offset_eV": "The film's conduction edge less the substrate's.", "work_of_separation_J_per_m2": "The energy to part the interface into two relaxed slabs, with the film still strained.", "shortest_distance_across_A": "The shortest distance between an atom of the substrate and one of the film.", "interface_dipole_eV": "How far joining raises the film's levels against the substrate's, from where a common vacuum level puts them.", "standard_errors": "Rough allowances for tied endings, a field in a slab, charge in r²SCAN's bands or a semimetal's gap on the k-mesh. They aren't statistical, and leave out the method's own error."}, "search": ["the learned potential PET-MAD, with D3's dispersion, relaxed 32 placings, and has a work of separation of 1.57 J/m² for this one", "Ag₃PO₄ ends, before relaxing and in one cell of its face, in Ag, Ag₂O₂ at 1.0 Å, P₂O₄ at 2.1 Å (the cut goes through a plane of Ag₂, and leaves it partly filled, with Ag)", "AlSb ends, before relaxing and in one cell of its face, in AlSb, AlSb at 2.2 Å"], "other_endings": [], "bonding": "shortest distance across 1.77 Å (Al–O, the film's atom first); contacts within 1.17 times their covalent radii and 0.7 Å of both atoms' shortest: Al–O 4.0 per nm² at 1.77 Å, Sb–Ag 7.9 per nm² at 2.65–3.00 Å", "structure": {"cell_A": [[5.982, 0.0, 0.0], [0.0, 8.46, 0.0], [0.0, 0.0, 61.44]], "symbols": "Ag O O Ag Ag P P O O O O Ag Ag O O Ag Ag O O Ag Ag P P O O O O Ag Ag O O Ag Ag O O Ag Ag P P O O O O Ag Ag O O Ag Ag O O Ag Ag P P O O O O Ag Ag O O Ag Ag O O Ag Ag P P O O O O Ag Ag O O Ag Ag O O Ag Ag P P O O O O Ag Ag O O Ag Al Sb Al Sb Al Sb Al Sb Al Sb Al Sb Al Sb Al Sb Al Sb Al Sb Al Sb Al Sb Al Sb Al Sb Al Sb Al Sb Al Sb Al Sb Al Sb Al Sb Al Sb Al Sb", "substrate_atoms": 96, "positions_from_the_learned_potential_A": [[5.54, 6.86, 6.6], [4.98, 4.51, 6.89], [1.56, 8.36, 6.82], [5.74, 1.02, 7.38], [3.03, 3.54, 7.27], [5.96, 4.26, 8.06], [2.69, 8.44, 7.85], [3.57, 7.17, 7.83], [3.6, 1.22, 7.6], [0.92, 3.06, 7.79], [0.85, 5.51, 8.31], [3.13, 5.5, 9.26], [5.92, 7.22, 9.38], [5.11, 3.98, 9.35], [2.06, 0.13, 9.29], [4.88, 1.98, 10.09], [1.93, 2.2, 10.07], [5.07, 8.46, 11.03], [2.11, 4.24, 11.02], [5.95, 5.13, 11.3], [2.92, 7.51, 11.23], [0.0, 0.0, 12.3], [2.99, 4.23, 12.3], [3.88, 2.97, 12.3], [3.88, 5.49, 12.3], [0.89, 7.2, 12.3], [0.89, 1.26, 12.3], [2.99, 1.06, 13.36], [0.0, 3.17, 13.36], [5.09, 0.0, 13.56], [2.1, 4.23, 13.56], [4.49, 6.34, 14.42], [1.5, 6.34, 14.42], [5.09, 4.23, 15.27], [2.1, 0.0, 15.27], [0.0, 1.06, 15.47], [2.99, 3.17, 15.47], [0.0, 4.23, 16.53], [2.99, 0.0, 16.53], [3.88, 7.2, 16.53], [3.88, 1.26, 16.53], [0.89, 2.97, 16.53], [0.89, 5.49, 16.53], [2.99, 5.29, 17.59], [0.0, 7.4, 17.59], [5.09, 4.23, 17.79], [2.1, 0.0, 17.79], [4.49, 2.11, 18.65], [1.5, 2.11, 18.65], [5.09, 0.0, 19.5], [2.1, 4.23, 19.5], [0.0, 5.29, 19.7], [2.99, 7.4, 19.7], [0.0, 0.0, 20.76], [2.99, 4.23, 20.76], [3.88, 2.97, 20.76], [3.88, 5.49, 20.76], [0.89, 7.2, 20.76], [0.89, 1.26, 20.76], [2.99, 1.06, 21.82], [0.0, 3.17, 21.82], [5.09, 0.0, 22.02], [2.1, 4.23, 22.02], [4.49, 6.34, 22.88], [1.5, 6.34, 22.88], [5.09, 4.23, 23.73], [2.1, 0.0, 23.73], [0.0, 1.06, 23.93], [2.99, 3.17, 23.93], [0.0, 4.23, 24.99], [2.99, 0.0, 24.99], [3.88, 7.2, 24.99], [3.88, 1.26, 24.99], [0.89, 2.97, 24.99], [0.89, 5.49, 24.99], [2.94, 5.17, 26.06], [5.87, 7.54, 26.06], [5.04, 4.18, 26.23], [2.08, 8.45, 26.23], [4.96, 1.93, 27.09], [1.94, 2.38, 26.97], [5.31, 0.78, 29.06], [0.8, 3.96, 28.71], [4.98, 5.52, 28.3], [3.53, 7.86, 27.96], [0.62, 8.4, 29.16], [2.16, 4.23, 29.36], [3.22, 3.23, 28.85], [2.71, 5.64, 29.08], [0.54, 7.18, 28.25], [1.85, 0.83, 28.87], [3.2, 1.35, 30.58], [5.05, 3.46, 30.29], [0.91, 7.87, 30.62], [2.0, 4.0, 30.92], [3.22, 7.07, 30.89], [0.05, 3.66, 53.99], [4.76, 5.78, 54.84], [3.58, 5.78, 52.44], [2.01, 3.67, 52.26], [0.53, 3.66, 50.07], [4.96, 5.78, 50.13], [3.55, 5.77, 47.87], [2.0, 3.65, 47.87], [0.56, 3.65, 45.65], [5.0, 5.77, 45.65], [3.55, 5.77, 43.42], [2.0, 3.65, 43.42], [0.56, 3.65, 41.2], [5.0, 5.77, 41.2], [3.55, 5.77, 38.97], [2.0, 3.65, 38.97], [0.51, 3.66, 36.78], [5.01, 5.81, 36.78], [3.58, 5.74, 34.56], [1.98, 3.68, 34.59], [0.83, 3.76, 32.22], [4.96, 5.65, 32.34], [0.05, 7.89, 53.99], [4.76, 1.55, 54.84], [3.58, 1.55, 52.44], [2.01, 7.9, 52.26], [0.53, 7.89, 50.07], [4.96, 1.55, 50.13], [3.55, 1.54, 47.87], [2.0, 7.88, 47.87], [0.56, 7.88, 45.65], [5.0, 1.54, 45.65], [3.55, 1.54, 43.42], [2.0, 7.88, 43.42], [0.56, 7.88, 41.2], [5.0, 1.54, 41.2], [3.55, 1.54, 38.97], [2.0, 7.88, 38.97], [0.65, 7.88, 36.67], [5.02, 1.5, 36.79], [3.54, 1.59, 34.6], [2.05, 7.89, 34.39], [0.33, 7.86, 32.29], [5.03, 1.65, 32.46]], "relaxed_positions_A": [[5.54, 6.86, 6.6], [4.98, 4.51, 6.89], [1.56, 8.36, 6.82], [5.74, 1.02, 7.38], [3.03, 3.54, 7.27], [5.96, 4.26, 8.06], [2.69, 8.44, 7.85], [3.57, 7.17, 7.83], [3.6, 1.22, 7.6], [0.92, 3.06, 7.79], [0.85, 5.51, 8.31], [3.13, 5.5, 9.26], [5.92, 7.22, 9.38], [5.11, 3.98, 9.35], [2.06, 0.13, 9.29], [4.88, 1.98, 10.09], [1.93, 2.2, 10.07], [5.07, 8.46, 11.03], [2.11, 4.24, 11.02], [5.95, 5.13, 11.3], [2.92, 7.51, 11.23], [0.0, 0.0, 12.3], [2.99, 4.23, 12.3], [3.88, 2.97, 12.3], [3.88, 5.49, 12.3], [0.89, 7.2, 12.3], [0.89, 1.26, 12.3], [2.99, 1.06, 13.36], [0.0, 3.17, 13.36], [5.09, 0.0, 13.56], [2.1, 4.23, 13.56], [4.49, 6.34, 14.42], [1.5, 6.34, 14.42], [5.09, 4.23, 15.27], [2.1, 0.0, 15.27], [0.0, 1.06, 15.47], [2.99, 3.17, 15.47], [0.0, 4.23, 16.53], [2.99, 0.0, 16.53], [3.88, 7.2, 16.53], [3.88, 1.26, 16.53], [0.89, 2.97, 16.53], [0.89, 5.49, 16.53], [2.99, 5.29, 17.59], [0.0, 7.4, 17.59], [5.09, 4.23, 17.79], [2.1, 0.0, 17.79], [4.49, 2.11, 18.65], [1.5, 2.11, 18.65], [5.09, 0.0, 19.5], [2.1, 4.23, 19.5], [0.0, 5.29, 19.7], [2.99, 7.4, 19.7], [0.0, 0.0, 20.76], [2.99, 4.23, 20.76], [3.88, 2.97, 20.76], [3.88, 5.49, 20.76], [0.89, 7.2, 20.76], [0.89, 1.26, 20.76], [2.99, 1.06, 21.82], [0.0, 3.17, 21.82], [5.09, 0.0, 22.02], [2.1, 4.23, 22.02], [4.49, 6.34, 22.88], [1.5, 6.34, 22.88], [5.09, 4.23, 23.73], [2.1, 0.0, 23.73], [0.0, 1.06, 23.93], [2.99, 3.17, 23.93], [0.0, 4.23, 24.99], [2.99, 0.0, 24.99], [3.88, 7.2, 24.99], [3.88, 1.26, 24.99], [0.89, 2.97, 24.99], [0.89, 5.49, 24.99], [2.92, 5.18, 26.13], [5.86, 7.54, 26.05], [5.04, 4.18, 26.23], [2.08, 8.45, 26.23], [4.89, 1.98, 27.14], [1.88, 2.34, 26.98], [5.25, 0.71, 29.05], [0.78, 3.94, 28.69], [5.01, 5.54, 28.34], [3.5, 7.86, 28.0], [0.59, 8.39, 29.14], [2.16, 4.23, 29.3], [3.21, 3.21, 28.82], [2.7, 5.62, 28.95], [0.56, 7.18, 28.2], [1.78, 0.86, 28.87], [3.15, 1.34, 30.58], [5.04, 3.46, 30.29], [0.89, 7.83, 30.58], [2.02, 4.09, 30.87], [3.21, 7.02, 30.83], [0.07, 3.69, 53.98], [4.79, 5.81, 54.83], [3.6, 5.81, 52.43], [2.04, 3.69, 52.25], [0.56, 3.69, 50.06], [4.98, 5.8, 50.12], [3.57, 5.8, 47.87], [2.03, 3.68, 47.87], [0.58, 3.68, 45.64], [5.02, 5.79, 45.64], [3.57, 5.8, 43.42], [2.03, 3.68, 43.42], [0.58, 3.68, 41.19], [5.02, 5.79, 41.19], [3.57, 5.8, 38.96], [2.03, 3.68, 38.96], [0.54, 3.68, 36.76], [5.03, 5.83, 36.76], [3.6, 5.76, 34.55], [1.99, 3.7, 34.55], [0.86, 3.77, 32.17], [4.98, 5.68, 32.3], [0.07, 7.92, 53.98], [4.79, 1.58, 54.83], [3.6, 1.58, 52.43], [2.04, 7.92, 52.25], [0.56, 7.92, 50.06], [4.98, 1.57, 50.12], [3.57, 1.57, 47.87], [2.03, 7.91, 47.87], [0.58, 7.91, 45.64], [5.02, 1.56, 45.64], [3.57, 1.57, 43.42], [2.03, 7.91, 43.42], [0.58, 7.91, 41.19], [5.02, 1.56, 41.19], [3.57, 1.57, 38.96], [2.03, 7.91, 38.96], [0.66, 7.91, 36.67], [5.04, 1.53, 36.77], [3.57, 1.62, 34.58], [2.08, 7.91, 34.38], [0.37, 7.86, 32.27], [5.05, 1.64, 32.41]], "largest_force_eV_per_A": 0.019}, "notes_on_the_results": {"warnings": ["Ag₃PO₄'s bare levels, and so the dipole, are those of its partly filled plane, and may be far from a real surface's. So may the line-up, where the crystals hardly bond.", "In r²SCAN's narrower gaps the two crystals' bands overlap, so charge that passes between them may make the offsets too small.", "The joined cell has rearranged, moving an atom of Ag in Ag₃PO₄ by 1.9 Å, and another search could end elsewhere.", "Alone, the slab of Ag₃PO₄ has rearranged, moving an atom of Ag by 2.1 Å. Its bare levels are that slab's, and the work is measured against it."]}, "run_times": ["structure search with the learned potential PET-MAD and D3 (140 atoms): 596 s on 16 vCPUs (AMD EPYC).", "r²SCAN+rVV10 potentials and edges of a bulk crystal in our DFT code, 2 runs (2 to 16 atoms): 8 to 12 s each on 16 vCPUs (AMD EPYC, Intel Xeon).", "HSE06 band edges of a bulk crystal in our DFT code, 2 runs (2 to 16 atoms): 15 s each on 16 vCPUs (AMD EPYC).", "r²SCAN+rVV10 relaxation of a slab in our DFT code, 3 runs (44 to 140 atoms): 60 to 479 s each on 16 vCPUs (AMD EPYC, Intel Xeon).", "r²SCAN+rVV10 single point of a slab in our DFT code, 3 runs (44 to 140 atoms): 103 to 180 s each on 16 vCPUs (AMD EPYC, Intel Xeon)."]}